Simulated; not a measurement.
{"material": "Pnma Ca₂Ge(100) on Cmc2₁ Si₂N₂O(010)", "family": "junctions of semiconductors and insulators", "design": {"substrate": "Si2N2O", "film": "Ca2Ge", "fit": 1}, "method": "One abrupt interface between two stoichiometric slabs in vacuum, at 0 K, with the film strained to the substrate. Indices are on the axes of each space group's standard setting. Each crystal was relaxed beforehand in r²SCAN+rVV10 in VASP. The learned potential PET-MAD ranked its faces and endings, and with D3 chose the arrangement, and but for magnetic metals and some other magnets set the film's thinning and inner displacements and each slab's far face, which DFT holds as they are. r²SCAN+rVV10 in our DFT code (PAW, 480 eV, dipole correction) relaxed up to 6 Å on each side of the interface, and the same atoms of each slab alone, for up to three pairs of endings. The values are those of the pair with the highest work of separation less the cost of its two cuts, which is the potential's less what the bare slabs gain in DFT. Band edges are those of the unstrained bulk crystals in HSE06, plus any spin–orbit shift from r²SCAN in VASP, lined up by the atoms' potentials in each slab's middle, and followed to the interface along any field there.", "check_against_measurements": {"summary": "The valence offsets were compared with published measurements on 103 pairs, whatever face was measured, and the conduction offsets on 40, many of them derived from measured gaps. They were 0.91 and 0.93 eV off (root mean square). Half of the valence offsets were within 0.38 eV, but 19 missed by over 1 eV, and the worst by 3.9 eV. Sorted afterwards, those with a face that is said to be made neutral by a partly filled plane, or with a warning of a field, did no better than predicting no change, and those with a gap of over 6 eV were about 1.2 eV off. The work and the dipole are unchecked. About a fifth of the library was added after this comparison: most of its magnets, ordered alloys and semimetals, every crystal of over 24 atoms, and those with Pr, Nd or a noble gas.", "properties": {"valence offset": {"bar": "missed, with a mean error in a change of 0.92 eV, against a bar of 0.35 and 1.76 for predicting no change", "least_change_taken_as_resolved": "0.95 eV"}, "conduction offset": {"bar": "missed, with a mean error in a change of 0.70 eV, against a bar of 0.35 and 1.42 for predicting no change", "least_change_taken_as_resolved": "0.95 eV"}}}, "warnings": ["Nothing tests how far the two crystals would react in time, or whether this interface could be grown. Other faces, endings or oxygen contents can give very different values."], "caution": "Some of these results are doubtful; see the notes after them.", "substrate": {"formula": "Si2N2O", "space_group": "Cmc2_1", "lattice_lengths_A": [8.874, 5.489, 4.849], "face": "(010)", "cells_in_the_ending": 1, "outer_planes_before_relaxing": "O, Si₂N₂ at 0.4 Å, Si₂N₂ at 1.9 Å, O at 2.3 Å", "on_the_relaxed_bare_face": "each element's outermost atom lies at a depth of 0.0 Å for O, 0.5 Å for N and 0.7 Å for Si", "hse06_gap_eV": 6.65, "r2scan_rvv10_gap_without_spin_orbit_coupling_eV": 5.54, "spin_orbit_coupling_included": false, "bare_ionisation_energy_eV": 7.41, "bare_electron_affinity_eV": 0.76}, "film": {"formula": "Ca2Ge", "space_group": "Pnma", "lattice_lengths_A": [7.615, 4.823, 8.999], "face": "(100)", "cells_in_the_ending": 1, "outer_planes_before_relaxing": "Ca, Ca at 1.0 Å, Ge₂ at 1.8 Å, Ca at 2.5 Å (the cut goes through a plane of Ca₂, and leaves it partly filled, with Ca)", "on_the_relaxed_bare_face": "each element's outermost atom lies at a depth of 0.0 Å for Ca and 1.1 Å for Ge", "note": "The lattice lengths are the unstrained crystal's, and the bare levels the strained film's.", "hse06_gap_eV": 0.69, "r2scan_rvv10_gap_without_spin_orbit_coupling_eV": 0.56, "spin_orbit_coupling_included": true, "bare_ionisation_energy_eV": 2.38, "bare_electron_affinity_eV": 1.68}, "fit": "1 cell of Ca₂Ge(100) on 1 of Si₂N₂O(010), with [010] along [001], in 43.0 Å² and 106 atoms; the film is strained by +0.5% and −1.4% in the plane and +0.2% along its normal", "values": {"valence_offset_eV": 3.69, "conduction_offset_eV": -2.27, "work_of_separation_J_per_m2": 2.56, "shortest_distance_across_A": 2.32, "interface_dipole_eV": -1.35, "alignment": "straddling (type I), with the lower conduction edge in Ca₂Ge and the higher valence edge in Ca₂Ge"}, "standard_errors": {}, "definitions": {"valence_offset_eV": "The film's valence edge less the substrate's.", "conduction_offset_eV": "The film's conduction edge less the substrate's.", "work_of_separation_J_per_m2": "The energy to part the interface into two relaxed slabs, with the film still strained.", "shortest_distance_across_A": "The shortest distance between an atom of the substrate and one of the film.", "interface_dipole_eV": "How far joining raises the film's levels against the substrate's, from where a common vacuum level puts them."}, "search": ["the learned potential PET-MAD, with D3's dispersion, relaxed 32 placings of 2 pairs of endings, and has a work of separation of 2.54 J/m² for this one", "Si₂N₂O ends, before relaxing and in one cell of its face, in O, Si₂N₂ at 0.4 Å, Si₂N₂ at 1.9 Å, O at 2.3 Å", "Ca₂Ge ends, before relaxing and in one cell of its face, in Ca, Ca at 1.0 Å, Ge₂ at 1.8 Å, Ca at 2.5 Å (the cut goes through a plane of Ca₂, and leaves it partly filled, with Ca)"], "other_endings": ["in the same DFT with Si₂N₂O ending in Si₂N₂, O at 0.5 Å, O at 0.9 Å, Si₂N₂ at 1.3 Å, which ranks 0.09 J/m² behind: valence offset +2.96 eV, conduction offset −3.00 eV, dipole −2.58 eV and work of separation 2.27 J/m², with a bare ionisation energy of 7.91 eV for Si₂N₂O and Ca–O nearest across (its joined cell's furthest atom, of Ca, moved 1.81 Å; less sure, for a rearranged joined cell)"], "bonding": "shortest distance across 2.32 Å (Ca–N, the film's atom first); contacts within 1.17 times their covalent radii and 0.7 Å of both atoms' shortest: Ca–N 9.3 per nm² at 2.32–2.65 Å, Ge–Si 4.6 per nm² at 2.37–2.48 Å, Ca–O 4.6 per nm² at 2.41–2.58 Å, Ca–Si 7.0 per nm² at 2.98–3.07 Å", "structure": {"cell_A": [[4.849, 0.0, 0.0], [0.0, 8.874, 0.0], [0.0, 0.0, 56.0]], "symbols": "O Si Si N N N N Si Si O O Si Si N N N N Si Si O O Si Si N N N N Si Si O O Si Si N N N N Si Si O O Si Si N N N N Si Si O O Si Si N N N N Si Si O O Si Si N N N N Si Si O Ca Ca Ge Ge Ca Ca Ca Ca Ge Ge Ca Ca Ca Ca Ge Ge Ca Ca Ca Ca Ge Ge Ca Ca Ca Ca Ge Ge Ca Ca Ca Ca Ge Ge Ca Ca", "substrate_atoms": 70, "positions_from_the_learned_potential_A": [[2.94, 0.0, 7.38], [2.28, 7.54, 8.05], [2.28, 1.34, 8.06], [0.74, 7.15, 7.93], [0.74, 1.73, 7.93], [3.2, 1.96, 9.3], [3.2, 6.92, 9.3], [0.03, 1.55, 9.43], [0.03, 7.33, 9.43], [0.12, 0.0, 9.99], [2.72, 4.44, 10.19], [2.42, 2.89, 10.54], [2.42, 5.98, 10.54], [0.75, 2.53, 10.67], [0.75, 6.34, 10.67], [3.17, 6.36, 12.04], [3.17, 2.51, 12.04], [4.85, 6.0, 12.18], [4.85, 2.87, 12.18], [0.25, 4.44, 12.54], [2.68, 0.0, 12.92], [2.42, 7.31, 13.26], [2.42, 1.57, 13.26], [0.75, 6.94, 13.41], [0.75, 1.93, 13.41], [3.17, 1.93, 14.78], [3.17, 6.94, 14.78], [4.85, 1.57, 14.92], [4.85, 7.31, 14.92], [0.25, 0.0, 15.26], [2.68, 4.44, 15.67], [2.42, 2.87, 16.01], [2.42, 6.0, 16.01], [0.75, 2.51, 16.15], [0.75, 6.37, 16.15], [3.17, 6.37, 17.52], [3.17, 2.51, 17.52], [4.85, 6.0, 17.67], [4.85, 2.87, 17.67], [0.25, 4.44, 18.01], [2.68, 0.0, 18.41], [2.42, 7.31, 18.75], [2.42, 1.57, 18.75], [0.75, 6.94, 18.9], [0.75, 1.93, 18.9], [3.17, 1.93, 20.26], [3.17, 6.94, 20.26], [4.85, 1.57, 20.41], [4.85, 7.31, 20.41], [0.25, 0.0, 20.77], [2.66, 4.47, 21.15], [2.4, 2.91, 21.44], [2.45, 6.04, 21.53], [0.72, 2.57, 21.59], [0.78, 6.42, 21.7], [3.23, 6.32, 23.07], [3.11, 2.54, 22.96], [0.06, 6.04, 23.22], [4.78, 2.88, 23.07], [0.28, 4.43, 23.54], [2.5, 8.78, 23.73], [2.54, 7.26, 24.37], [2.33, 1.46, 24.12], [0.91, 6.71, 24.59], [0.7, 2.04, 24.31], [3.01, 1.86, 25.59], [3.34, 6.97, 25.83], [4.66, 1.72, 25.82], [0.13, 7.39, 26.06], [0.4, 0.16, 25.99], [4.02, 8.1, 48.62], [4.02, 2.87, 48.14], [1.59, 0.98, 47.53], [4.03, 5.51, 47.02], [1.6, 6.96, 46.41], [1.6, 3.58, 45.53], [4.03, 0.39, 45.16], [4.03, 5.74, 44.05], [1.6, 7.33, 43.42], [4.02, 2.89, 43.34], [1.6, 1.32, 42.66], [1.6, 4.83, 41.62], [4.02, 8.04, 41.33], [4.02, 2.66, 40.29], [1.6, 1.09, 39.6], [4.03, 5.53, 39.53], [1.6, 7.1, 38.84], [1.6, 3.59, 37.8], [4.03, 0.38, 37.52], [4.03, 5.76, 36.47], [1.6, 7.33, 35.79], [4.02, 2.89, 35.71], [1.6, 1.32, 35.03], [1.6, 4.83, 33.98], [4.02, 8.04, 33.7], [4.02, 2.66, 32.66], [1.6, 1.09, 31.97], [3.96, 5.48, 31.87], [1.58, 7.07, 31.17], [1.47, 3.82, 30.22], [4.25, 0.46, 30.0], [3.43, 5.81, 28.04], [0.92, 7.2, 28.42], [0.03, 3.08, 27.78], [2.12, 0.88, 27.48], [1.83, 4.11, 25.46]], "relaxed_positions_A": [[2.94, 0.0, 7.38], [2.28, 7.54, 8.05], [2.28, 1.34, 8.06], [0.74, 7.15, 7.93], [0.74, 1.73, 7.93], [3.2, 1.96, 9.3], [3.2, 6.92, 9.3], [0.03, 1.55, 9.43], [0.03, 7.33, 9.43], [0.12, 0.0, 9.99], [2.72, 4.44, 10.19], [2.42, 2.89, 10.54], [2.42, 5.98, 10.54], [0.75, 2.53, 10.67], [0.75, 6.34, 10.67], [3.17, 6.36, 12.04], [3.17, 2.51, 12.04], [4.85, 6.0, 12.18], [4.85, 2.87, 12.18], [0.25, 4.44, 12.54], [2.68, 0.0, 12.92], [2.42, 7.31, 13.26], [2.42, 1.57, 13.26], [0.75, 6.94, 13.41], [0.75, 1.93, 13.41], [3.17, 1.93, 14.78], [3.17, 6.94, 14.78], [4.85, 1.57, 14.92], [4.85, 7.31, 14.92], [0.25, 0.0, 15.26], [2.68, 4.44, 15.67], [2.42, 2.87, 16.01], [2.42, 6.0, 16.01], [0.75, 2.51, 16.15], [0.75, 6.37, 16.15], [3.17, 6.37, 17.52], [3.17, 2.51, 17.52], [4.85, 6.0, 17.67], [4.85, 2.87, 17.67], [0.25, 4.44, 18.01], [2.68, 0.0, 18.41], [2.42, 7.31, 18.75], [2.42, 1.57, 18.75], [0.75, 6.94, 18.9], [0.75, 1.93, 18.9], [3.17, 1.93, 20.26], [3.17, 6.94, 20.26], [4.85, 1.57, 20.41], [4.85, 7.31, 20.41], [0.26, 0.0, 20.75], [2.67, 4.47, 21.13], [2.4, 2.9, 21.45], [2.45, 6.03, 21.54], [0.72, 2.55, 21.6], [0.78, 6.42, 21.69], [3.23, 6.33, 23.06], [3.11, 2.53, 22.97], [0.06, 6.04, 23.23], [4.78, 2.89, 23.1], [0.29, 4.44, 23.53], [2.5, 8.79, 23.74], [2.54, 7.26, 24.37], [2.32, 1.48, 24.14], [0.91, 6.72, 24.58], [0.7, 2.06, 24.35], [3.01, 1.87, 25.6], [3.35, 6.94, 25.83], [4.65, 1.7, 25.86], [0.13, 7.36, 26.06], [0.39, 0.14, 25.98], [4.06, 8.0, 48.6], [4.06, 2.76, 48.13], [1.64, 0.88, 47.52], [4.07, 5.41, 47.0], [1.65, 6.86, 46.4], [1.64, 3.47, 45.52], [4.07, 0.29, 45.14], [4.07, 5.64, 44.04], [1.64, 7.23, 43.41], [4.07, 2.79, 43.33], [1.64, 1.22, 42.65], [1.65, 4.72, 41.6], [4.07, 7.93, 41.32], [4.07, 2.56, 40.28], [1.64, 0.99, 39.59], [4.07, 5.43, 39.52], [1.64, 6.99, 38.83], [1.64, 3.49, 37.78], [4.07, 0.28, 37.5], [4.07, 5.66, 36.46], [1.64, 7.23, 35.77], [4.07, 2.79, 35.7], [1.64, 1.22, 35.01], [1.65, 4.72, 33.97], [4.07, 7.93, 33.69], [4.07, 2.56, 32.64], [1.64, 0.99, 31.96], [3.99, 5.38, 31.83], [1.6, 6.98, 31.11], [1.57, 3.71, 30.19], [4.31, 0.36, 29.96], [3.6, 5.71, 28.15], [1.07, 7.11, 28.34], [-0.04, 2.87, 27.91], [2.15, 0.84, 27.48], [1.79, 4.12, 25.61]], "largest_force_eV_per_A": 0.04}, "notes_on_the_results": {"warnings": ["Ca₂Ge's bare levels, and so the dipole, are those of its partly filled plane, and may be far from a real surface's. So may the line-up, where the crystals hardly bond."]}, "run_times": ["structure search with the learned potential PET-MAD and D3 (106 atoms): 298 s on 16 vCPUs (AMD EPYC).", "r²SCAN+rVV10 potentials and edges of a bulk crystal in our DFT code, 2 runs (10 to 12 atoms): 6 to 12 s each on 16 vCPUs (AMD EPYC).", "HSE06 band edges of a bulk crystal in our DFT code, 2 runs (10 to 12 atoms): 7 to 10 s each on 16 vCPUs (AMD EPYC).", "r²SCAN+rVV10 relaxation of a slab in our DFT code, 5 runs (36 to 106 atoms): 47 to 498 s each on 16 vCPUs (Intel Xeon).", "r²SCAN+rVV10 single point of a slab in our DFT code, 5 runs (36 to 106 atoms): 67 to 353 s each on 16 vCPUs (Intel Xeon)."]}